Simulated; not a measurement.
{"formula": "Ta3RhAl2C", "space_group": "Fd-3m", "property": "plasma frequency and Fermi velocity", "method": {"name": "r²SCAN", "program": "The DFT code and BoltzTraP2 26.3.1", "known_error": "In our tests on 28 metals, its plasma frequencies missed the measured ones by 13% in the median and were mostly too high, most of all in the magnets Fe and FeSn, at 1.7 and 2.6 times the measured."}, "notes": ["BoltzTraP2 interpolated the bands from 145 irreducible k-points. The sums over the Fermi surface are at 300 K, without spin–orbit coupling. The plasma frequency is Drude's, unscreened. All electrons are taken to have one mean free path λ, which isn't calculated. Correlations that make electrons heavier are left out."], "structure": {"origin_choice": 2, "cell": {"a": 11.685}, "sites": [["Ta", "48f", 0.439, 0.125, 0.125], ["Rh", "16c", 0, 0, 0], ["Al", "32e", 0.2079, 0.2079, 0.2079], ["C", "16d", 0.5, 0.5, 0.5]], "relaxed_in": "r²SCAN", "starting_structure": "a guess, made by putting other elements into another crystal's structure, and relaxing or resizing it with learned potentials"}, "values": {"plasma_frequency_eV": 2.62, "rms_fermi_velocity_1e5_m_per_s": 3.45, "resistivity_times_mean_free_path_1e-16_ohm_m2": 27.2}, "ground_state": {"method": "r²SCAN", "program": "dft", "energy_above_hull_meV_per_atom": 0, "magnetic_order": "none"}, "notes_on_the_results": {"notes": ["On their own k-mesh, these sums have 0.31 states per eV and atom at the Fermi level."]}, "run_times": {"this_property": ["r²SCAN single point with band energies, 7 runs (28 atoms, 5×5×5 k-mesh): from 9 s (bands at 16 k-points) to 55 s (bands at 320 k-points) on 16 vCPUs, summing to 3.8 min.", "BoltzTraP2, band interpolation and Boltzmann transport, 4 runs (28 atoms, 8 bands): from 2 s (29 irreducible k-points) to 4 s (56 irreducible k-points) on 4 vCPUs (AMD EPYC), summing to 13 s.", "Together these used 62 vCPU-minutes."]}}